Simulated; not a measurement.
{"formula": "Li8GdO6", "space_group": "R-3", "property": "band gap", "method": {"name": "HSE06, without phonons or spin–orbit coupling", "program": "dft", "known_error": "In our tests HSE06 and r²SCAN disagreed on which magnets are half-metals, as on Co₂MnSi and Co₂FeSi, and we have no test of one spin's gap against measurement."}, "notes": ["HSE06 exaggerates a metal's splitting of the spins, and can make a half-metal of one that really has no such gap, or no moments.", "The calculation keeps the crystal's symmetry, so it could miss a gap that needs orbitals or charges to order, or atoms to pair.", "The remaining notes are on the crystal's structure and ground state.", "Without a U, r²SCAN can turn an insulating oxide or halide with moments into a metal.", "r²SCAN can choose the wrong magnetic order in a metal."], "structure": {"cell": {"a": 5.567, "c": 16.035}, "sites": [["Li", "6c", 0, 0, 0.3566], ["Li", "18f", 0.0163, 0.3112, 0.2101], ["Gd", "3a", 0, 0, 0], ["O", "18f", 0.0041, 0.3553, 0.753]], "relaxed_in": "r²SCAN", "starting_structure": "a guess, made by putting other elements into another crystal's structure, and relaxing or resizing it with learned potentials"}, "values": {"band_gap_eV": 0.0, "gap_of_one_spin_eV": 7.27}, "ground_state": {"method": "r²SCAN", "program": "dft", "energy_above_hull_meV_per_atom": 72, "band_gap_eV": 0.0, "magnetic_order": "ferromagnetic"}, "notes_on_the_results": {"notes": ["It is a half-metal in HSE06: the minority spin has a gap of 7.27 eV, with the Fermi level about 0.7 eV above the gap's lower edge.", "In r²SCAN it is a half-metal too.", "The remaining notes are on the crystal's structure and ground state.", "The ground state's Fermi level lies about 0.2 eV below a gap of about 4.5 eV, with 1 hole between them for every 15 atoms."]}, "run_times": {"this_property": ["HSE06 single point with band energies, 2 runs (15 atoms, 100 k-points, bands at 7 k-points, spin-polarised): 79 s to 1.9 min each on 16 vCPUs (Intel Xeon).", "PBEsol+U single point, 2 runs (15 atoms, 25 k-points, spin-polarised): 6 to 9 s each on 4 vCPUs (Intel Xeon).", "PBEsol+U search for the lowest filling of the orbitals (15 atoms, 25 k-points, spin-polarised, light settings): 6 s on 4 vCPUs (Intel Xeon).", "Together these used 53 vCPU-minutes."]}}